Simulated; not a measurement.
{"material": "amorphous Si₉₄Y₆ oxide", "family": "silicate, aluminate and oxynitride glasses", "design": {"Al": 0, "Mg": 0, "Sr": 0, "La": 0, "Y": 6, "Sc": 0, "Ta": 0, "Ti": 0, "nitrogen": 0}, "nominal_atomic_percent": {"Si": 31.65, "Y": 2.02, "O": 66.33}, "method": "One small cell of this glass, which a learned potential quenched from the melt. r²SCAN in the DFT code relaxed the atoms without spin, in a cell whose volume the potential had set, and HSE06 was run on the result. A gap lies between a cell's highest filled and lowest empty levels at Γ, so tail and defect states count. The formation energy is from the elements' crystals and O₂ and N₂ molecules, with no correction. The quench is many orders of magnitude faster than any real melt's, and the glass has no hydrogen or pores, so a deposited film may be denser or lighter. This composition may crystallise or unmix when it is really melted.", "check_against_measurements": "None of these values has been checked against measurements.", "atoms_in_the_cell": {"O": 53, "Si": 25, "Y": 2}, "shows_crystalline_order": false, "formation_energy_ev_per_atom": -2.989, "r2scan_gap_ev": 5.526, "hse06_gap_ev": 6.622, "relaxation": {"converged": true, "steps": 9, "energy_change_ev": -0.078, "largest_force_left_ev_per_angstrom": 0.032}, "structure_from_the_learned_potential": {"cubic_cell_side_angstrom": 10.685, "positions_angstrom": {"O": [[4.584, 0.086, 1.317], [7.415, 0.13, 8.116], [9.67, 6.526, 6.744], [5.008, 0.3, 3.977], [8.153, 2.527, 3.041], [10.424, 4.444, 0.501], [7.759, 2.418, 6.806], [2.054, 10.151, 1.274], [1.165, 5.267, 7.808], [6.302, 2.358, 8.942], [7.015, 0.299, 2.26], [8.6, 6.273, 0.935], [8.018, 4.18, 10.086], [1.801, 5.182, 2.069], [0.615, 9.713, 3.629], [7.959, 9.727, 10.51], [3.126, 1.151, 10.241], [2.907, 3.88, 10.136], [6.573, 2.586, 0.863], [5.542, 8.751, 2.628], [1.264, 7.75, 1.87], [5.212, 9.324, 5.986], [1.482, 2.639, 1.064], [9.376, 3.513, 5.15], [1.701, 0.275, 7.107], [1.95, 2.923, 6.744], [10.607, 3.547, 2.94], [9.766, 6.041, 9.3], [9.552, 4.072, 7.675], [8.688, 8.508, 8.164], [7.368, 10.529, 4.998], [5.422, 4.534, 10.015], [9.863, 10.601, 9.41], [4.659, 6.829, 5.811], [2.612, 5.197, 5.63], [7.178, 7.526, 6.309], [3.826, 6.856, 1.708], [5.656, 7.748, 0.142], [2.661, 7.035, 3.913], [1.106, 2.171, 9.069], [6.359, 6.306, 2.281], [2.235, 7.811, 6.326], [8.476, 5.116, 3.291], [3.661, 9.19, 10.009], [8.951, 1.316, 0.888], [5.57, 1.131, 6.56], [8.418, 7.765, 3.124], [5.312, 7.95, 8.205], [3.756, 4.549, 7.846], [3.671, 6.475, 9.628], [9.557, 8.873, 5.708], [10.296, 1.709, 6.881], [10.144, 9.722, 1.408]], "Si": [[3.059, 6.756, 5.458], [7.628, 1.741, 1.741], [6.73, 1.521, 7.628], [2.154, 2.447, 10.278], [1.137, 1.713, 7.495], [8.737, 7.856, 6.68], [5.601, 7.896, 6.599], [3.348, 10.442, 0.328], [5.83, 0.005, 5.384], [9.322, 10.547, 0.279], [0.774, 3.985, 1.645], [2.35, 4.455, 7.025], [9.173, 5.23, 10.554], [9.148, 3.701, 3.59], [2.376, 6.662, 2.382], [9.258, 2.914, 6.62], [4.552, 7.857, 9.636], [0.928, 9.328, 2.079], [3.95, 4.883, 9.423], [8.423, 9.878, 8.92], [7.987, 6.401, 2.437], [5.346, 7.413, 1.703], [6.589, 3.427, 10.134], [5.5, 10.367, 2.557], [10.245, 5.501, 7.862]], "Y": [[8.821, 9.667, 3.731], [1.047, 9.437, 5.822]]}}, "structure_relaxed_by_dft": {"cubic_cell_side_angstrom": 10.685, "positions_angstrom": {"O": [[4.543, 0.083, 1.326], [7.473, 0.146, 8.085], [9.663, 6.547, 6.759], [4.966, 0.275, 3.995], [8.121, 2.563, 3.044], [10.397, 4.495, 0.557], [7.749, 2.419, 6.734], [2.03, 10.107, 1.27], [1.154, 5.256, 7.75], [6.355, 2.366, 8.913], [6.967, 0.327, 2.281], [8.573, 6.355, 0.897], [8.026, 4.214, 10.088], [1.814, 5.155, 2.096], [0.636, 9.688, 3.639], [7.94, 9.734, 10.514], [3.07, 1.123, 10.237], [2.931, 3.859, 10.161], [6.594, 2.588, 0.828], [5.536, 8.754, 2.612], [1.252, 7.711, 1.897], [5.168, 9.319, 6.002], [1.431, 2.635, 1.031], [9.384, 3.564, 5.136], [1.678, 0.276, 7.109], [1.936, 2.913, 6.691], [10.617, 3.508, 2.947], [9.803, 6.053, 9.298], [9.513, 4.088, 7.671], [8.738, 8.53, 8.203], [7.342, 10.489, 5.005], [5.432, 4.531, 9.98], [9.869, 10.617, 9.471], [4.708, 6.799, 5.816], [2.646, 5.176, 5.598], [7.196, 7.604, 6.329], [3.818, 6.863, 1.696], [5.646, 7.738, 0.137], [2.696, 7.054, 3.929], [1.114, 2.219, 9.03], [6.362, 6.312, 2.278], [2.306, 7.77, 6.365], [8.523, 5.147, 3.231], [3.642, 9.171, 10.01], [8.952, 1.275, 0.967], [5.569, 1.117, 6.563], [8.41, 7.79, 3.115], [5.307, 7.942, 8.212], [3.73, 4.531, 7.847], [3.668, 6.455, 9.621], [9.6, 8.893, 5.749], [10.277, 1.73, 6.866], [10.125, 9.672, 1.432]], "Si": [[3.11, 6.722, 5.466], [7.606, 1.747, 1.757], [6.752, 1.519, 7.594], [2.137, 2.448, 10.263], [1.123, 1.722, 7.464], [8.752, 7.889, 6.714], [5.605, 7.897, 6.607], [3.32, 10.419, 0.33], [5.808, 10.673, 5.392], [9.305, 10.52, 0.324], [0.765, 3.982, 1.656], [2.349, 4.437, 6.988], [9.169, 5.276, 10.558], [9.147, 3.717, 3.572], [2.381, 6.643, 2.402], [9.243, 2.937, 6.597], [4.539, 7.84, 9.635], [0.916, 9.286, 2.092], [3.949, 4.866, 9.413], [8.442, 9.901, 8.946], [7.986, 6.433, 2.41], [5.341, 7.411, 1.698], [6.611, 3.435, 10.106], [5.466, 10.37, 2.568], [10.246, 5.503, 7.851]], "Y": [[8.858, 9.663, 3.792], [1.131, 9.389, 5.826]]}}, "run_times": ["a learned potential's quench at 7 K/ps in LAMMPS, 4 melts to a run, 4 runs (401 atoms): 3,328 to 3,912 s each on 4 vCPUs (AMD EPYC, Intel Xeon).", "a learned potential's quench of 6 small cells in LAMMPS (80 atoms): 222 s on 4 vCPUs (AMD EPYC).", "r²SCAN relaxation, 6 runs (80 atoms): 29 to 100 s each on 16 vCPUs (AMD EPYC, Intel Xeon).", "r²SCAN single point, 6 runs (80 atoms): 5 to 16 s each on 16 vCPUs (AMD EPYC, Intel Xeon).", "HSE06 single point, 6 runs (80 atoms): 12 to 25 s each on 16 vCPUs (AMD EPYC, Intel Xeon)."]}